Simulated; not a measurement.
{"material": "Pnma Ca₂Si(001) on P4₂/nmc HfO₂(001)", "family": "junctions of semiconductors and insulators", "design": {"substrate": "HfO2 P4_2/nmc", "film": "Ca2Si", "fit": 1}, "method": "One abrupt interface between two stoichiometric slabs in vacuum, at 0 K, with the film strained to the substrate. Indices are on the axes of each space group's standard setting. Each crystal was relaxed beforehand in r²SCAN+rVV10 in VASP. The learned potential PET-MAD ranked its faces and endings, and with D3 chose the arrangement, and but for magnetic metals and some other magnets set the film's thinning and inner displacements and each slab's far face, which DFT holds as they are. r²SCAN+rVV10 in our DFT code (PAW, 480 eV, dipole correction) relaxed up to 6 Å on each side of the interface, and the same atoms of each slab alone, for up to three pairs of endings. The values are those of the pair with the highest work of separation less the cost of its two cuts, which is the potential's. That pair's bare substrate is then looked up in a table, made once beforehand, of the slabs that this library's calculations relaxed for the same cut of that face. The lowest in the same cell and on the same k-mesh is taken, unless one on another mesh, or in a smaller cell that tiles this one, is clearly lower. Any with more paired anions is passed over. The table's slab is run as it stands, in this cell and on this k-mesh, and here it's 0.08 J/m² lower than the search's own. So the work of separation, the substrate's bare levels and the dipole are that slab's. The bare film is the search's own, and may not be its lowest. The field that carries the joined cell's band edges to the interface is still fitted with the search's own slab. Band edges are those of the unstrained bulk crystals in HSE06, plus any spin–orbit shift, lined up by the atoms' potentials in each slab's middle, and followed to the interface along any field there. The spin–orbit shifts of HfO₂ are from r²SCAN in VASP.", "check_against_measurements": {"summary": "The valence offsets were compared with published measurements on 103 pairs, whatever face was measured, and the conduction offsets on 40, many of them derived from measured gaps. They were 0.91 and 0.93 eV off (root mean square). Half of the valence offsets were within 0.38 eV, but 19 missed by over 1 eV, and the worst by 3.9 eV. Sorted afterwards, those with a face that is said to be made neutral by a partly filled plane, or with a warning of a field, did no better than predicting no change, and those with a gap of over 6 eV were about 1.2 eV off. The work and the dipole are unchecked. About a fifth of the library was added after this comparison: most of its magnets, ordered alloys and semimetals, every crystal of over 24 atoms, and those with Pr, Nd or a noble gas.", "properties": {"valence offset": {"bar": "missed, with a mean error in a change of 0.92 eV, against a bar of 0.35 and 1.76 for predicting no change", "least_change_taken_as_resolved": "0.95 eV"}, "conduction offset": {"bar": "missed, with a mean error in a change of 0.70 eV, against a bar of 0.35 and 1.42 for predicting no change", "least_change_taken_as_resolved": "0.95 eV"}}}, "warnings": ["Nothing tests how far the two crystals would react in time, or whether this interface could be grown. Other faces, endings or oxygen contents can give very different values."], "caution": "Some of these results are doubtful; see the notes after them.", "substrate": {"formula": "HfO2", "space_group": "P4_2/nmc", "lattice_lengths_A": [3.564, 3.564, 5.152], "face": "(001)", "cells_in_the_ending": 1, "outer_planes_before_relaxing": "O, Hf at 1.0 Å, O at 2.1 Å, O at 2.6 Å", "on_the_relaxed_bare_face": "each element's outermost atom lies at a depth of 0.0 Å for O and 1.0 Å for Hf", "hse06_gap_eV": 6.3, "r2scan_rvv10_gap_without_spin_orbit_coupling_eV": 5.16, "spin_orbit_coupling_included": true, "bare_ionisation_energy_eV": 9.46, "bare_electron_affinity_eV": 3.15}, "film": {"formula": "Ca2Si", "space_group": "Pnma", "lattice_lengths_A": [7.59, 4.809, 8.998], "face": "(001)", "cells_in_the_ending": 1, "outer_planes_before_relaxing": "Ca, CaSi at 0.8 Å, CaSi at 2.4 Å", "on_the_relaxed_bare_face": "each element's outermost atom lies at a depth of 0.0 Å for Ca and 0.7 Å for Si", "note": "The lattice lengths are the unstrained crystal's, and the bare levels the strained film's.", "hse06_gap_eV": 0.68, "r2scan_rvv10_gap_without_spin_orbit_coupling_eV": 0.5, "spin_orbit_coupling_included": false, "bare_ionisation_energy_eV": 2.86, "bare_electron_affinity_eV": 2.18}, "fit": "2 cells of Ca₂Si(001) on 6 of HfO₂(001), with [010] along [110], in 76.2 Å² and 186 atoms; the film is strained by +4.8% and −0.4% in the plane and −1.5% along its normal", "values": {"valence_offset_eV": 5.11, "conduction_offset_eV": -0.52, "work_of_separation_J_per_m2": 1.23, "shortest_distance_across_A": 2.33, "interface_dipole_eV": -1.49, "alignment": "straddling (type I), with the lower conduction edge in Ca₂Si and the higher valence edge in Ca₂Si"}, "standard_errors": {}, "definitions": {"valence_offset_eV": "The film's valence edge less the substrate's.", "conduction_offset_eV": "The film's conduction edge less the substrate's.", "work_of_separation_J_per_m2": "The energy to part the interface into two relaxed slabs, with the film still strained.", "shortest_distance_across_A": "The shortest distance between an atom of the substrate and one of the film.", "interface_dipole_eV": "How far joining raises the film's levels against the substrate's, from where a common vacuum level puts them."}, "search": ["the learned potential PET-MAD, with D3's dispersion, relaxed 32 placings, and has a work of separation of 1.50 J/m² for this one, against its own bare slabs", "HfO₂ ends, before relaxing and in one cell of its face, in O, Hf at 1.0 Å, O at 2.1 Å, O at 2.6 Å", "Ca₂Si ends, before relaxing and in one cell of its face, in Ca, CaSi at 0.8 Å, CaSi at 2.4 Å"], "other_endings": [], "bonding": "shortest distance across 2.33 Å (Ca–O, the film's atom first); contacts within 1.17 times their covalent radii and 0.7 Å of both atoms' shortest: Ca–O 9.2 per nm² at 2.33–2.65 Å, Si–Hf 2.6 per nm² at 2.80–2.88 Å", "structure": {"cell_A": [[3.564, 3.564, 0.0], [-10.693, 10.693, 0.0], [0.0, 0.0, 53.76]], "symbols": "O Hf O O Hf O O Hf O O Hf O O Hf O O Hf O O Hf O O Hf O O Hf O O Hf O O Hf O O Hf O O Hf O O Hf O O Hf O O Hf O O Hf O O Hf O O Hf O O Hf O O Hf O O Hf O O Hf O O Hf O O Hf O O Hf O O Hf O O Hf O O Hf O O Hf O O Hf O O Hf O O Hf O O Hf O O Hf O O Hf O O Hf O O Hf O O Hf O O Hf O O Hf O O Hf O Ca Si Ca Ca Si Ca Ca Si Ca Ca Si Ca Ca Si Ca Ca Si Ca Ca Si Ca Ca Si Ca Ca Si Ca Ca Si Ca Ca Si Ca Ca Si Ca Ca Si Ca Ca Si Ca Ca Si Ca Ca Si Ca Ca Si Ca Ca Si Ca Ca Si Ca Ca Si Ca", "substrate_atoms": 126, "positions_from_the_learned_potential_A": [[-5.37, 7.14, 6.97], [-5.37, 8.92, 7.91], [-7.15, 8.92, 8.84], [-5.37, 7.14, 9.58], [-3.59, 10.69, 10.55], [-7.13, 8.91, 11.55], [-5.34, 7.13, 12.14], [-5.35, 8.91, 13.16], [-7.13, 8.91, 14.2], [-5.35, 7.13, 14.7], [-7.13, 7.13, 15.73], [-7.13, 8.91, 16.77], [-5.35, 7.13, 17.27], [-5.35, 8.91, 18.31], [-7.15, 8.81, 19.38], [-5.25, 7.28, 20.09], [-3.57, 10.6, 20.8], [-7.7, 8.65, 21.86], [-5.57, 7.32, 23.12], [-5.73, 8.92, 24.27], [-7.81, 8.77, 24.58], [-5.37, 10.7, 6.97], [-5.37, 12.48, 7.91], [-7.15, 12.48, 8.84], [-5.37, 10.7, 9.58], [-7.15, 10.69, 10.55], [-7.13, 12.48, 11.55], [-5.34, 10.69, 12.14], [-8.91, 8.91, 13.16], [-7.13, 12.47, 14.2], [-5.35, 10.69, 14.7], [-7.13, 10.69, 15.73], [-7.13, 12.47, 16.77], [-5.35, 10.69, 17.27], [-8.91, 8.91, 18.31], [-7.11, 12.76, 19.29], [-5.47, 10.62, 19.98], [-7.21, 10.43, 21.0], [-7.32, 12.38, 21.81], [-5.91, 10.34, 22.88], [-5.69, 12.33, 23.25], [-7.33, 12.48, 24.56], [-1.81, 3.57, 6.97], [-1.8, 5.35, 7.91], [-3.59, 5.36, 8.84], [-1.8, 3.57, 9.58], [-0.02, 7.13, 10.55], [-3.57, 5.35, 11.55], [-1.78, 3.56, 12.14], [-1.78, 5.35, 13.16], [-3.56, 5.35, 14.2], [-1.78, 3.56, 14.7], [-3.56, 3.56, 15.73], [-3.56, 5.35, 16.77], [-1.78, 3.56, 17.27], [-1.78, 5.35, 18.31], [-3.58, 5.38, 19.39], [-1.68, 3.8, 20.0], [-3.56, 3.7, 20.79], [-3.96, 5.29, 22.0], [-1.39, 3.93, 22.87], [-1.76, 5.39, 24.1], [-3.82, 5.45, 24.79], [-1.81, 7.14, 6.97], [-1.8, 8.92, 7.91], [-3.59, 8.92, 8.84], [-1.8, 7.14, 9.58], [-3.59, 7.13, 10.55], [-3.57, 8.91, 11.55], [-1.78, 7.13, 12.14], [-5.35, 5.35, 13.16], [-3.56, 8.91, 14.2], [-1.78, 7.13, 14.7], [-3.56, 7.13, 15.73], [-3.56, 8.91, 16.77], [-1.78, 7.13, 17.27], [-5.35, 5.35, 18.31], [-3.54, 9.12, 19.29], [-1.87, 7.19, 19.99], [-3.52, 7.07, 21.13], [-3.41, 8.94, 21.94], [-2.06, 6.94, 22.89], [-1.98, 8.92, 23.57], [-3.64, 8.69, 24.72], [-8.94, 10.7, 6.97], [1.76, 1.79, 7.91], [-0.02, 1.79, 8.84], [-8.93, 10.7, 9.58], [3.54, 3.56, 10.55], [-0.0, 1.78, 11.55], [-8.91, 10.69, 12.14], [1.78, 1.78, 13.16], [0.0, 1.78, 14.2], [-8.91, 10.69, 14.7], [0.0, 0.0, 15.73], [0.0, 1.78, 16.77], [-8.91, 10.69, 17.27], [1.78, 1.78, 18.31], [-0.02, 1.67, 19.34], [-8.82, 10.78, 19.87], [0.02, 0.06, 20.78], [-0.04, 1.94, 21.91], [-9.18, 10.65, 22.46], [1.73, 1.78, 23.31], [0.17, 1.71, 24.58], [1.76, 3.57, 6.97], [1.76, 5.35, 7.91], [-0.02, 5.36, 8.84], [1.76, 3.57, 9.58], [-0.02, 3.56, 10.55], [-0.0, 5.35, 11.55], [1.78, 3.56, 12.14], [-1.78, 1.78, 13.16], [0.0, 5.35, 14.2], [1.78, 3.56, 14.7], [0.0, 3.56, 15.73], [0.0, 5.35, 16.77], [1.78, 3.56, 17.27], [-1.78, 1.78, 18.31], [0.01, 5.58, 19.36], [1.68, 3.62, 19.96], [0.05, 3.84, 21.07], [0.48, 5.65, 21.88], [1.79, 3.68, 22.72], [-1.65, 2.0, 23.51], [0.17, 5.98, 24.44], [-2.27, 5.61, 46.79], [-1.59, 8.5, 46.15], [1.67, 5.23, 46.18], [-3.99, 7.34, 44.69], [-0.76, 4.1, 44.63], [-0.35, 7.26, 43.82], [2.32, 4.59, 42.57], [-3.39, 6.75, 41.84], [-1.25, 4.59, 41.69], [-1.13, 8.05, 40.29], [1.02, 5.89, 40.14], [-4.67, 8.02, 39.39], [-1.99, 5.35, 38.16], [-1.65, 8.57, 37.41], [1.54, 5.38, 37.26], [-3.92, 7.27, 35.86], [-0.72, 4.08, 35.71], [-0.38, 7.3, 34.96], [2.29, 4.62, 33.73], [-3.39, 6.75, 32.98], [-1.25, 4.59, 32.82], [-1.13, 8.05, 31.43], [1.02, 5.89, 31.28], [-4.66, 8.04, 30.44], [-2.11, 5.48, 29.3], [-1.62, 8.55, 28.63], [1.45, 5.42, 28.41], [-3.83, 7.32, 26.61], [-1.0, 4.33, 26.84], [-3.72, 3.73, 26.33], [-7.61, 10.95, 46.79], [-6.94, 13.85, 46.15], [-3.68, 10.58, 46.18], [1.35, 1.99, 44.69], [-6.1, 9.45, 44.63], [-5.7, 12.61, 43.82], [-3.02, 9.94, 42.57], [-8.74, 12.1, 41.84], [-6.59, 9.94, 41.69], [-6.48, 13.4, 40.29], [-4.33, 11.24, 40.14], [0.68, 2.68, 39.39], [-7.34, 10.69, 38.16], [-7.0, 13.91, 37.41], [-3.8, 10.73, 37.26], [1.43, 1.92, 35.86], [-6.06, 9.42, 35.71], [-5.73, 12.64, 34.96], [-3.06, 9.97, 33.73], [-8.74, 12.1, 32.98], [-6.59, 9.94, 32.82], [-6.48, 13.4, 31.43], [-4.33, 11.24, 31.28], [0.67, 2.67, 30.48], [-7.42, 10.74, 29.27], [-7.13, 14.02, 28.58], [-3.65, 10.61, 28.38], [1.07, 2.12, 26.67], [-6.05, 9.42, 27.08], [-5.66, 12.46, 26.42]], "relaxed_positions_A": [[-5.37, 7.14, 6.97], [-5.37, 8.92, 7.91], [-7.15, 8.92, 8.84], [-5.37, 7.14, 9.58], [-3.59, 10.69, 10.55], [-7.13, 8.91, 11.55], [-5.34, 7.13, 12.14], [-5.35, 8.91, 13.16], [-7.13, 8.91, 14.2], [-5.35, 7.13, 14.7], [-7.13, 7.13, 15.73], [-7.13, 8.91, 16.77], [-5.35, 7.13, 17.27], [-5.35, 8.91, 18.31], [-7.14, 8.81, 19.33], [-5.23, 7.26, 20.03], [-3.54, 10.61, 20.8], [-7.73, 8.66, 21.79], [-5.56, 7.3, 22.99], [-5.71, 8.91, 24.25], [-7.8, 8.74, 24.52], [-5.37, 10.7, 6.97], [-5.37, 12.48, 7.91], [-7.15, 12.48, 8.84], [-5.37, 10.7, 9.58], [-7.15, 10.69, 10.55], [-7.13, 12.48, 11.55], [-5.34, 10.69, 12.14], [-8.91, 8.91, 13.16], [-7.13, 12.47, 14.2], [-5.35, 10.69, 14.7], [-7.13, 10.69, 15.73], [-7.13, 12.47, 16.77], [-5.35, 10.69, 17.27], [-8.91, 8.91, 18.31], [-7.11, 12.74, 19.26], [-5.46, 10.62, 19.95], [-7.21, 10.45, 21.01], [-7.31, 12.41, 21.76], [-5.93, 10.36, 22.84], [-5.68, 12.34, 23.25], [-7.31, 12.48, 24.52], [-1.81, 3.57, 6.97], [-1.8, 5.35, 7.91], [-3.59, 5.36, 8.84], [-1.8, 3.57, 9.58], [-0.02, 7.13, 10.55], [-3.57, 5.35, 11.55], [-1.78, 3.56, 12.14], [-1.78, 5.35, 13.16], [-3.56, 5.35, 14.2], [-1.78, 3.56, 14.7], [-3.56, 3.56, 15.73], [-3.56, 5.35, 16.77], [-1.78, 3.56, 17.27], [-1.78, 5.35, 18.31], [-3.59, 5.3, 19.33], [-1.66, 3.8, 19.98], [-3.57, 3.68, 20.78], [-3.96, 5.26, 21.96], [-1.36, 3.92, 22.82], [-1.78, 5.36, 24.11], [-3.85, 5.44, 24.72], [-1.81, 7.14, 6.97], [-1.8, 8.92, 7.91], [-3.59, 8.92, 8.84], [-1.8, 7.14, 9.58], [-3.59, 7.13, 10.55], [-3.57, 8.91, 11.55], [-1.78, 7.13, 12.14], [-5.35, 5.35, 13.16], [-3.56, 8.91, 14.2], [-1.78, 7.13, 14.7], [-3.56, 7.13, 15.73], [-3.56, 8.91, 16.77], [-1.78, 7.13, 17.27], [-5.35, 5.35, 18.31], [-3.54, 9.14, 19.26], [-1.9, 7.14, 19.97], [-3.53, 7.07, 21.19], [-3.44, 8.95, 21.9], [-2.09, 6.95, 22.85], [-1.99, 8.92, 23.56], [-3.66, 8.68, 24.66], [-8.94, 10.7, 6.97], [1.76, 1.79, 7.91], [-0.02, 1.79, 8.84], [-8.93, 10.7, 9.58], [3.54, 3.56, 10.55], [-0.0, 1.78, 11.55], [-8.91, 10.69, 12.14], [1.78, 1.78, 13.16], [0.0, 1.78, 14.2], [-8.91, 10.69, 14.7], [0.0, 0.0, 15.73], [0.0, 1.78, 16.77], [-8.91, 10.69, 17.27], [1.78, 1.78, 18.31], [-0.02, 1.67, 19.3], [-8.83, 10.78, 19.85], [0.01, 0.07, 20.81], [-0.0, 1.93, 21.87], [-9.13, 10.66, 22.45], [1.75, 1.8, 23.32], [0.19, 1.71, 24.55], [1.76, 3.57, 6.97], [1.76, 5.35, 7.91], [-0.02, 5.36, 8.84], [1.76, 3.57, 9.58], [-0.02, 3.56, 10.55], [-0.0, 5.35, 11.55], [1.78, 3.56, 12.14], [-1.78, 1.78, 13.16], [0.0, 5.35, 14.2], [1.78, 3.56, 14.7], [0.0, 3.56, 15.73], [0.0, 5.35, 16.77], [1.78, 3.56, 17.27], [-1.78, 1.78, 18.31], [0.02, 5.6, 19.31], [1.68, 3.62, 19.92], [0.06, 3.83, 21.1], [0.52, 5.65, 21.83], [1.81, 3.7, 22.69], [-1.64, 2.03, 23.54], [0.15, 6.01, 24.36], [-2.28, 5.56, 46.74], [-1.61, 8.45, 46.1], [1.65, 5.18, 46.13], [-4.01, 7.29, 44.64], [-0.77, 4.05, 44.58], [-0.37, 7.21, 43.76], [2.31, 4.54, 42.52], [-3.41, 6.7, 41.79], [-1.26, 4.54, 41.64], [-1.15, 8.0, 40.24], [1.0, 5.84, 40.09], [-4.68, 7.97, 39.34], [-2.01, 5.3, 38.11], [-1.67, 8.52, 37.36], [1.53, 5.33, 37.21], [-3.93, 7.22, 35.81], [-0.74, 4.03, 35.66], [-0.4, 7.25, 34.91], [2.27, 4.57, 33.67], [-3.41, 6.7, 32.92], [-1.26, 4.54, 32.77], [-1.15, 8.0, 31.38], [1.0, 5.84, 31.23], [-4.67, 8.01, 30.44], [-2.13, 5.42, 29.29], [-1.62, 8.48, 28.54], [1.41, 5.39, 28.37], [-3.84, 7.28, 26.62], [-1.03, 4.32, 26.69], [-3.75, 3.71, 26.29], [-7.63, 10.9, 46.74], [-6.96, 13.8, 46.1], [-3.69, 10.53, 46.13], [1.34, 1.94, 44.64], [-6.12, 9.4, 44.58], [-5.71, 12.56, 43.76], [-3.04, 9.89, 42.52], [-8.76, 12.05, 41.79], [-6.61, 9.89, 41.64], [-6.5, 13.35, 40.24], [-4.35, 11.19, 40.09], [0.66, 2.63, 39.34], [-7.36, 10.64, 38.11], [-7.02, 13.86, 37.36], [-3.82, 10.68, 37.21], [1.41, 1.87, 35.81], [-6.08, 9.37, 35.66], [-5.75, 12.59, 34.91], [-3.08, 9.92, 33.67], [-8.76, 12.05, 32.92], [-6.61, 9.89, 32.77], [-6.5, 13.35, 31.38], [-4.35, 11.19, 31.23], [0.66, 2.61, 30.49], [-7.44, 10.68, 29.24], [-7.17, 13.99, 28.49], [-3.63, 10.56, 28.35], [1.03, 2.07, 26.69], [-6.05, 9.37, 26.99], [-5.64, 12.41, 26.42]], "largest_force_eV_per_A": 0.016}, "notes_on_the_results": {"warnings": ["Alone, the slab of HfO₂ has rearranged, moving an atom of O by 1.8 Å. Its bare levels are that slab's, and the work is measured against it.", "The method joins the film to the table's slab again only where under 0.5 J/m² of work is left, so this joined cell is the search's own, and may not be the lowest. A lower one would have a higher work, and could have another line-up and dipole.", "The comparison with measurements had each search's own bare slabs and joined cell, so it doesn't test a work that is found this way."]}, "run_times": ["structure search with the learned potential PET-MAD and D3 (186 atoms): 392 s on 16 vCPUs (AMD EPYC).", "r²SCAN+rVV10 potentials and edges of a bulk crystal in our DFT code, 2 runs (6 to 12 atoms): 4 to 7 s each on 16 vCPUs (AMD EPYC).", "HSE06 band edges of a bulk crystal in our DFT code, 2 runs (6 to 12 atoms): 7 to 19 s each on 16 vCPUs (AMD EPYC, Intel Xeon).", "r²SCAN+rVV10 relaxation of a slab in our DFT code, 3 runs (60 to 186 atoms): 61 to 1,329 s each on 16 vCPUs (AMD EPYC).", "r²SCAN+rVV10 single point of a slab in our DFT code, 3 runs (60 to 186 atoms): 30 to 278 s each on 16 vCPUs (AMD EPYC).", "r²SCAN+rVV10 single point of the table's slab in our DFT code (126 atoms): 90 s on 16 vCPUs (AMD EPYC).", "HSE06 band edges of HfO₂, at listed points and over the zone, in our DFT code (6 atoms): 7 s on 16 vCPUs (AMD EPYC).", "HSE06 band edges of Ca₂Si, at listed points and over the zone, in our DFT code (12 atoms): 16 s on 16 vCPUs (Intel Xeon)."]}